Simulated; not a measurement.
{"formula": "RbPb2Cl5", "space_group": "Pbam", "property": "relaxed structure and ground state", "method": {"name": "revPBE", "program": "dft", "in_general": "The crystal is relaxed with density functional theory in a plane-wave PAW code, using revPBE, a GGA functional, with spin. DFT starts from a learned potential's guess (PET-MAD or PET-OMat) where that lies near the starting structure, and from the starting structure too where the guess goes far. A few collinear magnetic orders are tried wherever a moment survives, and the relaxation keeps the starting symmetry unless such an order lowers it. All this is at 0 K, for perfectly ordered crystals, without zero-point energy, spin–orbit coupling, a Hubbard U or long-range dispersion forces.", "caveats": ["Spin–orbit coupling, which is left out, may narrow this gap. In our tests on 186 insulators with lead, pooled over methods from PBE and r²SCAN to hybrids and G₀W₀, it took 0.3 eV off the gap in the median, and up to 1.4."]}, "structure": {"cell": {"a": 10.709, "b": 12.917, "c": 8.914}, "sites": [["Rb", "4g", 0.1239, 0.33, 0], ["Pb", "4e", 0, 0, 0.2399], ["Pb", "4h", 0.0894, 0.6542, 0.5], ["Cl", "4f", 0, 0.5, 0.2851], ["Cl", "4g", 0.1632, 0.0572, 0], ["Cl", "4h", 0.1644, 0.0913, 0.5], ["Cl", "8i", 0.1138, 0.7946, 0.2406]], "relaxed_in": "revPBE", "starting_structure": "a guess, made by putting other elements into another crystal's structure, and relaxing or resizing it with learned potentials", "before_relaxation": {"space_group": "P2_1/c", "cell": {"a": 9.014, "b": 8.106, "c": 12.666, "beta": 90.12}, "sites": [["Rb", "4e", 0.0114, 0.0579, 0.3317], ["Pb", "4e", 0.2475, 0.5637, 0.4949], ["Pb", "4e", 0.4895, 0.0015, 0.6751], ["Cl", "4e", 0.0392, 0.1801, 0.0738], ["Cl", "4e", 0.2688, 0.1462, 0.8108], ["Cl", "4e", 0.2717, 0.6862, 0.7178], ["Cl", "4e", 0.2874, 0.5456, 0.9974], ["Cl", "4e", 0.4582, 0.1634, 0.1008]]}}, "values": {"volume_Å3_per_atom": 38.53, "density_g_per_cm3": 3.65, "formation_energy_eV_per_atom": -1.375, "band_gap_eV": 3.52, "least_direct_gap_eV": 3.52, "magnetic_order": "none"}, "notes_on_the_results": {"notes": ["Relaxed RbPb₂Cl₅: space group Pbam, 32 atoms in the primitive cell, 38.53 Å³ per atom, 3.65 g/cm³", "The crystal began in space group P2_1/c with 32 atoms in the primitive cell, and ended within 0.03 Å of this higher symmetry.", "Neighbours: Rb has 8 Cl at 3.55 to 3.72 Å. Pb1 has 6 Cl (2 at 2.86, 2 at 2.92 and 2 at 3.14 Å) [PbCl₆ octahedron, angles 83 to 96°]. Pb2 has 5 Cl (1 at 2.76, 2 at 2.92 and 2 at 2.95 Å) [PbCl₅ square pyramid]. Cl1, Cl2 and Cl4 have 2 Pb at 2.86 to 2.95 Å (97 to 122° apart) and 2 Rb at 3.55 to 3.72 Å. Cl3 has 3 Pb (1 at 2.76 and 2 at 3.14 Å).", "DFT ends in this structure from a learned potential's guess, which lay near the starting structure.", "Formation energy: −1.375 eV per atom, from bcc Rb (space group Im-3m), fcc Pb (space group Fm-3m) and Cl₂ molecules.", "Magnetism: no moments survive from a start with parallel spins.", "Band gap (revPBE): 3.52 eV, direct, at the zone-boundary point k = (0, 0, 0.5). Spin–orbit coupling, which is left out, may narrow this gap. In our tests on 186 insulators with lead, pooled over methods from PBE and r²SCAN to hybrids and G₀W₀, it took 0.3 eV off the gap in the median, and up to 1.4. Here k is in the reciprocal axes of the conventional cell."]}, "run_times": {"this_calculation": ["The learned potential PET-MAD, first guess at the structure, which DFT may not use (32 atoms): 14 s on 4 vCPUs (AMD EPYC).", "revPBE single point (32 atoms, 12 k-points, spin-polarised): 47 s on 4 vCPUs (Intel Xeon).", "revPBE relaxation, 3 runs (32 atoms): from 8 s (8 k-points, 2 steps) to 49 s (12 k-points, 11 steps) on 16 vCPUs, summing to 70 s.", "revPBE single point with band energies, 3 runs (32 atoms, 8 k-points): from 10 s (bands at 15 k-points) to 33 s (bands at 57 k-points) on 16 vCPUs (AMD EPYC), summing to 64 s.", "Together these used 40 vCPU-minutes."]}}